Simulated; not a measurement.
{"formula": "Sc4NiPd", "space_group": "F-43m", "property": "plasma frequency and Fermi velocity", "method": {"name": "r²SCAN", "program": "The DFT code and BoltzTraP2 26.3.1", "known_error": "In our tests on 28 metals, its plasma frequencies missed the measured ones by 13% in the median and were mostly too high, most of all in the magnets Fe and FeSn, at 1.7 and 2.6 times the measured."}, "notes": ["BoltzTraP2 interpolated the bands from 286 irreducible k-points. The sums over the Fermi surface are at 300 K, without spin–orbit coupling. The plasma frequency is Drude's, unscreened. All electrons are taken to have one mean free path λ, which isn't calculated. Correlations that make electrons heavier are left out."], "values": {"plasma_frequency_eV": 1.3, "rms_fermi_velocity_1e5_m_per_s": 0.95, "resistivity_times_mean_free_path_1e-16_ohm_m2": 32.7}, "structure": {"cell": {"a": 12.274}, "sites": [["Sc", "16e", 0.109, 0.109, 0.109], ["Sc", "24f", 0.314, 0, 0], ["Sc", "24g", 0.5622, 0.25, 0.25], ["Ni", "16e", 0.8969, 0.8969, 0.8969], ["Pd", "16e", 0.3353, 0.3353, 0.3353]], "relaxed_in": "r²SCAN", "starting_structure": "a guess, made by putting other elements into another crystal's structure, and relaxing or resizing it with learned potentials"}, "ground_state": {"method": "r²SCAN", "program": "dft", "energy_above_hull_meV_per_atom": 0, "magnetic_order": "none"}, "notes_on_the_results": {"notes": ["On their own k-mesh, these sums have 1.36 states per eV and atom at the Fermi level."]}, "run_times": {"this_property": ["r²SCAN single point with band energies, 9 runs (24 atoms, 5×5×5 k-mesh): from 18 s (bands at 29 k-points) to 4.5 min (bands at 286 k-points) on 16 vCPUs, summing to 14 min.", "BoltzTraP2, band interpolation and Boltzmann transport, 5 runs (24 atoms, 13 bands): from 3 s (16 irreducible k-points) to 7 s (286 irreducible k-points) on 4 vCPUs (AMD EPYC), summing to 23 s.", "Together these used 3.8 vCPU-hours."]}}